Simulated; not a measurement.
{"formula": "La6CoCl10", "space_group": "P-1", "property": "band gap", "method": {"name": "HSE06, without phonons or spin–orbit coupling", "program": "dft", "known_error": "In our tests on 44 magnetic insulators of 3d metals, HSE06 missed the measured gap, mostly an edge of absorption, by 0.7 eV on average, and was usually too wide."}, "notes": ["Whether the gap is direct is judged in the zone of the magnetic cell, which is twice as large as the crystal's primitive cell and folds its bands.", "HSE06 can hold up moments and open a false gap in a compound that is really a metal, as many with one d electron or a mixed valence are.", "The remaining notes are on the crystal's structure and ground state.", "r²SCAN+rVV10 can choose the wrong magnetic order, or give one to a crystal that really has none."], "caution": "Some of these results are doubtful; see the notes after them.", "values": {"band_gap_eV": 0.9, "gap_type": "indirect, but nearly direct", "least_direct_gap_eV": 0.92, "sizes_of_the_largest_moments_within_atomic_spheres_μB": {"Co": 1.39, "La": 0.12}}, "structure": {"cell": {"a": 7.57, "b": 8.762, "c": 9.447, "alpha": 119.22, "beta": 107.31, "gamma": 98.57}, "sites": [["La", "2i", -0.0042, 0.8358, 0.6423], ["La", "2i", 0.1248, 0.7655, 0.0417], ["La", "2i", 0.4013, 0.2588, 0.181], ["Co", "1a", 0, 0, 0], ["Cl", "2i", 0.1312, 0.8822, 0.3884], ["Cl", "2i", 0.1589, 0.5758, 0.7021], ["Cl", "2i", 0.2599, 0.4572, 0.0347], ["Cl", "2i", 0.4341, 0.3197, 0.5176], ["Cl", "2i", 0.4429, 0.0441, 0.8328]], "relaxed_in": "r²SCAN+rVV10", "starting_structure": "a guess, made by putting other elements into another crystal's structure, and relaxing or resizing it with learned potentials"}, "ground_state": {"method": "r²SCAN+rVV10", "program": "dft", "energy_above_hull_meV_per_atom": 44, "band_gap_eV": 0.47, "magnetic_order": "antiferromagnetic", "kind_of_order_is_decided_in_this_method": false}, "notes_on_the_results": {"notes": ["The moments change markedly in HSE06: one on Co is 1.39 μB, against 0.49 μB in r²SCAN+rVV10.", "The remaining notes are on the crystal's structure and ground state.", "The crystal's relaxation moved far from the starting structure.", "The magnetic order is undecided, since the lowest states are too close to rank with confidence. The spins lie 7.6 Å or more apart and hardly couple, so they would be paramagnetic at all but the lowest temperatures.", "The gap depends on the order: in r²SCAN+rVV10 and on the same k-points, another state, with a net moment of 1.0 μB per formula unit, has a gap that is 0.08 eV narrower."]}, "run_times": {"this_property": ["HSE06 single point with band energies, 2 runs (34 atoms, 6 k-points, bands at 7 k-points, spin-polarised): 3.3 to 3.6 min each on 32 vCPUs (Intel Xeon).", "PBEsol+U single point, 6 runs (34 atoms, 4 k-points, spin-polarised): 26 to 37 s each on 4 vCPUs (Intel Xeon), summing to 2.9 min.", "PBEsol+U search for the lowest filling of the orbitals (34 atoms, 4 k-points, spin-polarised, light settings): 50 s on 4 vCPUs (Intel Xeon).", "Together these used 3.9 vCPU-hours."]}}